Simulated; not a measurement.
{"series": "Paramagnetic Zn as an interstitial, at the charge +1, with S = 1/2", "what_changes": "the host or the site, and with them perhaps the atom that holds the spin", "about": "These values are gathered from the members' own records, and the series may have further members that aren't given here. A pair of members is compared in the methods that have both. The methods disagree on it if two put it in opposite orders, each by more than any stated margin, and it's otherwise too close to tell if one is within that margin. Signs are counted likewise. A percentage is null where the mean size is within the margin. Agreement between methods doesn't show that they're right.", "quantities": [{"quantity": "the isotropic hyperfine coupling of ⁶⁷Zn, in MHz", "methods_and_checks": ["These are calculated by DFT in VASP, in HSE06, a dielectric-dependent PBE0, r²SCAN and PBEsol, all at HSE06's static structure, with no spin–orbit coupling. Even in the hybrids, a small isotropic part can be off by tens of per cent or more for that reason, as each record's tests on radicals show. Each cell has one k-point. For the same spin density a coupling goes as 1/S. Against measured couplings, HSE06's median error in size was 7% for nuclei other than transition-metal guests' own, which passed our check, and 39% for those, which missed it: d³ and d⁵ ions were too small, and the d⁷ and d⁸ ions of Co, Ni and Cu too large."], "members": [{"member": "Zn_i(+1) in SiGe, ordered as zinc blende (the real alloy is random)", "note": "no value for PBEsol, whose state differs from HSE06's", "HSE06": 798.0, "DD-PBE0": 739.0, "r²SCAN": 774.0}, {"member": "Zn_i(+1) in germanium", "note": "its spin is spread widely", "HSE06": 853.0, "DD-PBE0": 759.0, "r²SCAN": 833.0, "PBEsol": 683.0}, {"member": "Zn_i(+1) in silicon", "note": "its spin is spread widely", "HSE06": 727.0, "DD-PBE0": 676.0, "r²SCAN": 691.0, "PBEsol": 603.0}], "agreement": {"margin": 1.0, "all methods": {"on_each_member's_sign": {"agree": 3, "disagree": 0}, "on_each_pair's_order": {"agree": 3, "disagree": 0}}, "DD-PBE0 against HSE06": {"on_each_member's_sign": {"agree": 3, "disagree": 0}, "on_each_pair's_order": {"agree": 3, "disagree": 0}, "mean_difference": -68.0, "mean_absolute_difference_as_percent_of_the_mean_size": 8.6, "mean_absolute_difference_in_changes_between_members_as_percent_of_their_mean_size": 34.1}, "r²SCAN against HSE06": {"on_each_member's_sign": {"agree": 3, "disagree": 0}, "on_each_pair's_order": {"agree": 3, "disagree": 0}, "mean_difference": -26.7, "mean_absolute_difference_as_percent_of_the_mean_size": 3.4, "mean_absolute_difference_in_changes_between_members_as_percent_of_their_mean_size": 12.7}, "PBEsol against HSE06": {"on_each_member's_sign": {"agree": 2, "disagree": 0}, "on_each_pair's_order": {"agree": 1, "disagree": 0}, "mean_difference": -147.0, "mean_absolute_difference_as_percent_of_the_mean_size": 18.6, "mean_absolute_difference_in_changes_between_members_as_percent_of_their_mean_size": 36.5}}}, {"quantity": "the net spin in the space that is nearer to the guest than to any other atom, in electrons", "methods_and_checks": ["These are calculated by DFT in VASP, in HSE06, a dielectric-dependent PBE0, r²SCAN and PBEsol, all at HSE06's static structure, with no spin–orbit coupling. Even in the hybrids, a small isotropic part can be off by tens of per cent or more for that reason, as each record's tests on radicals show. Each cell has one k-point. For the same spin density a coupling goes as 1/S. Against measured couplings, HSE06's median error in size was 7% for nuclei other than transition-metal guests' own, which passed our check, and 39% for those, which missed it: d³ and d⁵ ions were too small, and the d⁷ and d⁸ ions of Co, Ni and Cu too large."], "members": [{"member": "Zn_i(+1) in SiGe, ordered as zinc blende (the real alloy is random)", "note": "no value for PBEsol, whose state differs from HSE06's", "HSE06": 0.221, "DD-PBE0": 0.2, "r²SCAN": 0.209}, {"member": "Zn_i(+1) in germanium", "note": "its spin is spread widely", "HSE06": 0.245, "DD-PBE0": 0.212, "r²SCAN": 0.231, "PBEsol": 0.189}, {"member": "Zn_i(+1) in silicon", "note": "its spin is spread widely", "HSE06": 0.196, "DD-PBE0": 0.178, "r²SCAN": 0.182, "PBEsol": 0.157}], "agreement": {"margin": 0.02, "all methods": {"on_each_member's_sign": {"agree": 3, "disagree": 0}, "on_each_pair's_order": {"agree": 2, "disagree": 0, "too_close_to_tell": 1}}, "DD-PBE0 against HSE06": {"on_each_member's_sign": {"agree": 3, "disagree": 0}, "on_each_pair's_order": {"agree": 2, "disagree": 0, "too_close_to_tell": 1}, "mean_difference": -0.024, "mean_absolute_difference_as_percent_of_the_mean_size": 10.9, "mean_absolute_difference_in_changes_between_members_as_percent_of_their_mean_size": 30.6}, "r²SCAN against HSE06": {"on_each_member's_sign": {"agree": 3, "disagree": 0}, "on_each_pair's_order": {"agree": 3, "disagree": 0}, "mean_difference": -0.0133, "mean_absolute_difference_as_percent_of_the_mean_size": 6.0, "mean_absolute_difference_in_changes_between_members_as_percent_of_their_mean_size": 4.1}, "PBEsol against HSE06": {"on_each_member's_sign": {"agree": 2, "disagree": 0}, "on_each_pair's_order": {"agree": 1, "disagree": 0}, "mean_difference": -0.0475, "mean_absolute_difference_as_percent_of_the_mean_size": 21.5, "mean_absolute_difference_in_changes_between_members_as_percent_of_their_mean_size": 34.7}}}]}